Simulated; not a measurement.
{"reaction": "Ti(CH3)Cl3 + BH3 → TiH(CH3)Cl2 + BH2Cl", "what": "Exchange of ligands in the gas: Cl on Ti changes places with H on the B of BH3.", "about": "One reaction of two uncharged molecules in the gas. The first is a precursor for atomic layer or chemical vapour deposition, a fragment of one or the product of its earlier exchanges, and the other a co-reactant, etchant, by-product or radical that it may meet. Such reactions run where doses overlap, and are only analogues of those on a surface. The reaction was listed by rule, so the same pair may react faster in another way, and its molecules may never have been made. Each is taken as a monomer, though some, such as BH3 and many of Al's, dimerise. Formulas show which atoms are joined, and no multiple bonds.", "method": {"program": "PySCF 2.15.1, in Gaussian basis sets with density fitting. Elements beyond Kr have scalar-relativistic core potentials, and lighter ones no relativity.", "search": "The learned potential OrbMol-v2 searched each molecule's shapes, conformers and spins. It sought the path from random guesses with the bonds half made, and by drawing the free molecules together, and followed each saddle down on both sides. Isomers of one complex are taken to interconvert freely.", "structures": "The lowest few forms of each molecule and the lowest path's saddles were relaxed in ωB97X-D3(BJ), in def2-TZVP with def2-SVP on C and H. So were that path's intermediates, and the reactants' complex and the deepest one where the potential binds them by over 34 kJ/mol, in one whole spin. That functional also gave the harmonic vibrations (by finite differences), the dipoles, the Mayer bond orders and the Hirshfeld charges, whose free atoms are spherical, spin-restricted Hartree–Fock ones.", "energies": "Single points on those structures in def2-TZVPD, with no counterpoise correction. ωB97M-V is the main method, and each molecule has the spin that is lowest in it. Open shells are unrestricted, and so is a singlet saddle, pair's complex or molecule with a partly filled d shell, where ωB97X-D3(BJ) finds that lower. Those states were tested for stability only in that functional, from which the others start. The d⁰ molecules of Cr, Ru and Os were tested too, unless a doubt says otherwise, but are taken as open shells only where all four functionals prefer that by 8 kJ/mol or more, since exact exchange favours it. Other singlet molecules are restricted and untested. r²SCAN has no exact exchange, and usually puts barriers too low. Spin–orbit coupling is left out, but for the levels of free O, OH and halogen atoms, which are from separate first-order PBE0 runs in our DFT code.", "CCSD(T)": "On restricted Hartree–Fock orbitals with a frozen core, in def2-TZVPP, plus MP2's change on going to def2-QZVPP. It isn't extrapolated to a complete basis. Transition metals' outer s and p shells, and the d shells of Ga to Br and In to I, are correlated in these valence bases with no counterpoise correction, which overbinds their saddles and complexes (by up to 26 kJ/mol, or 39%, in a few tests in MP2).", "thermal_terms": "Ideal gases at 1 bar, of rigid rotors with unscaled harmonic vibrations, each in one conformer. The entropy of modes under about 100 cm⁻¹ is damped by Grimme's formula. All the methods share these terms.", "rates": "Transition-state theory from the free reactants over each saddle, with Eckart's tunnelling. That is in series with their meeting, as hard spheres 5 Å across, and with the products' parting, by detailed balance with such a meeting (or for a single product, with its falling apart at kT/h). They're forward rates, in the limit of high pressure, with any complex in a steady state. An error of 10 kJ/mol changes one eightfold at 300 °C. The shared entropies' error can be tenfold too, and isn't in the spread."}, "known_errors": ["Against measurements on small molecules, ωB97M-V missed three of our five marks. Its reaction enthalpies are off by 7 kJ/mol on average (8%) in 27 cases with no transition metal, which passed, and by 20 (24%) in 14 with one, which missed. Its 16 rates of abstraction are off threefold on average, which passed. Its 12 other rates are off twentyfold, and their changes between like cases by 106%, which missed. The worst are its only two of transition metals: Ti(NMe2)4 with NH3 is ten million times too slow, for no known reason, and Fe(CO)4 with H2, which changes spin, 20,000 times too fast. Its 20 activation energies are off by 7 kJ/mol (42%), which missed. In that order CCSD(T), which lacks that Ti case, is off by 6%, 16%, elevenfold, eightfold and 21%. Four more cases have no calculated rate. Nearly all the rates are of silanes and germanes, and none is of Mo, W, Ru, Rh or Ir, nor of an exchange between centres, a silylation, an addition to an oxo or a transfer of O.", "In 47 random cases with a rate, most of them small, a separate search from other random starts gave one over ten times higher in 1 (2%), by 300,000 times, and over ten times lower in 2.", "DFT refines only the potential's lowest saddle for a stage, unless that fails. "], "molecules": {"Ti(CH3)Cl3": {"spin": "singlet", "reacting_bonds": ["Ti–Cl 2.17 Å, order 1.15"], "dipole_D": 1.74, "symmetry_number": 3}, "BH3": {"spin": "singlet", "reacting_bonds": ["B–H 1.20 Å, order 0.98"], "charges_e": ["B +0.18"], "dipole_D": 0.0, "symmetry_number": 6}, "TiH(CH3)Cl2": {"spin": "singlet", "reacting_bonds": ["Ti–H 1.68 Å, order 0.97"], "dipole_D": 1.76, "symmetry_number": 1}, "BH2Cl": {"spin": "singlet", "reacting_bonds": ["B–Cl 1.74 Å, order 1.32"], "charges_e": ["B +0.17"], "dipole_D": 0.64, "symmetry_number": 2}}, "reaction_enthalpy_at_298_K_kJ_mol": {"ωB97M-V": 83.9, "PW6B95-D3(BJ)": 90.8, "PBE0-D3(BJ)": 90.6, "r²SCAN-D4": 99.5, "CCSD(T)": 97.8, "range": "15.6 kJ/mol, 17% of their mean size", "signs": "agree"}, "of_which_zero_point_kJ_mol": -2.7, "reaction_entropy_at_298_K_J_mol_K": 31.6, "ωB97M-V_reaction_free_energy_at_1_bar_kJ_mol": {"100 °C": 72.2, "200 °C": 69.2, "300 °C": 66.2, "400 °C": 63.2}, "paths": [{"whole_spin": "singlet", "tries": 64, "path": "The lowest found. A lower one may exist.", "stages": [{"no_barrier": "On the potential the free reactants can fall together into an intermediate with both the old and the new bonds with no barrier. ωB97X-D3(BJ) single points at 23 places on that approach, from +1 to -67 kJ/mol over those molecules in their lowest spins, show none over 4 kJ/mol, though one between two of them wouldn't show, and that functional and basis tend to bind more than ωB97M-V does."}, {"no_barrier": "On the potential the free products can fall together into an intermediate with both the old and the new bonds with no barrier. ωB97X-D3(BJ) single points at 25 places on that approach, from +1 to -181 kJ/mol over those molecules in their lowest spins, show none over 4 kJ/mol, though one between two of them wouldn't show, and that functional and basis tend to bind more than ωB97M-V does."}], "lowest_complexes_found": [{"what": "the reactants' complex", "enthalpy_over_the_free_reactants_at_298_K_kJ_mol": {"ωB97M-V": -126.2, "PW6B95-D3(BJ)": -147.7, "PBE0-D3(BJ)": -154.7, "r²SCAN-D4": -151.8, "range": "28.5 kJ/mol, 20% of their mean size", "signs": "agree"}, "entropy_at_298_K_J_mol_K": -162.1, "parting": ["Ti–Cl 2.16 Å, order 1.27", "B–H 1.27 Å, order 0.63"], "forming": ["Ti–H 1.89 Å, order 0.33", "B–Cl 3.49 Å, order 0.00"], "other_bonds_between_the_two": ["Ti–B 2.15 Å, order 0.63", "Ti–H 1.89 Å, order 0.33", "C–B 1.63 Å, order 0.94"], "charge_on_the_first_reactants_atoms_e": 0.1}, {"what": "an intermediate with both the old and the new bonds", "enthalpy_over_the_free_reactants_at_298_K_kJ_mol": {"ωB97M-V": -60.1, "PW6B95-D3(BJ)": -73.0, "PBE0-D3(BJ)": -76.4, "r²SCAN-D4": -67.8, "range": "16.3 kJ/mol, 24% of their mean size", "signs": "agree"}, "entropy_at_298_K_J_mol_K": -152.4, "parting": ["Ti–Cl 2.46 Å, order 0.49", "B–H 1.24 Å, order 0.72"], "forming": ["Ti–H 2.01 Å, order 0.24", "B–Cl 1.91 Å, order 0.85"], "other_bonds_between_the_two": ["Ti–B 2.25 Å, order 0.43", "Ti–H 2.01 Å, order 0.24"], "charge_on_the_first_reactants_atoms_e": 0.1}]}], "rates": {"no_saddle": "The methods enter only by the reaction's free energy, so their agreement says nothing of the rate's error.", "°C": [100, 200, 300, 400], "log10_rate_constant_cm3_per_molecule_and_s": {"ωB97M-V": [-19.5, -17.0, -15.4, -14.2], "PW6B95-D3(BJ)": [-20.5, -17.8, -16.0, -14.7], "PBE0-D3(BJ)": [-20.5, -17.8, -16.0, -14.7], "r²SCAN-D4": [-21.7, -18.7, -16.8, -15.4], "CCSD(T)": [-21.5, -18.6, -16.6, -15.3], "range": [2.2, 1.7, 1.4, 1.2]}, "ωB97M-V_log10_chance_per_collision": [-10.3, -7.9, -6.3, -5.1], "ωB97M-V_limited_at_300_°C_by": "the products' parting, so this is only a ceiling, and the need to line up can make the real rate far lower"}, "doubts": ["Some of these results are doubtful; see the notes after them."], "notes_on_the_results": {"doubts": ["At 100 °C and 1 bar a complex's free energy in ωB97M-V is 66 kJ/mol under both the free reactants' and the products'. So once collisions have cooled it the pair can be held there, and the products may come far more slowly than this rate, which counts only free reactants."]}, "run_times": ["search over shapes, conformers and spins, with the learned potential OrbMol-v2, 4 runs (4 to 8 atoms): 12 to 20 s each on 4 vCPUs (AMD EPYC, Intel Xeon).", "ωB97X-D3(BJ) relaxations and vibrations, and single points in four functionals, in PySCF, 2 runs (8 atoms): 135 to 237 s each on 8 vCPUs (AMD EPYC).", "ωB97X-D3(BJ) relaxations and vibrations, and single points in four functionals, in PySCF, 2 runs (4 atoms): 14 to 18 s each on 4 vCPUs (AMD EPYC).", "search for a reaction's path, with the learned potential OrbMol-v2 (12 atoms): 182 s on 16 vCPUs (Intel Xeon).", "ωB97X-D3(BJ) single points along a path, in PySCF, 2 runs (12 atoms): 234 to 241 s each on 8 vCPUs (AMD EPYC).", "ωB97X-D3(BJ) relaxation of a complex, its vibrations, and single points in four functionals, in PySCF, 2 runs (12 atoms): 502 to 741 s each on 8 vCPUs (AMD EPYC).", "CCSD(T) in a triple-zeta basis, and MP2 in that and a quadruple-zeta one, in PySCF, 2 runs (8 atoms): 234 to 796 s each on 8 vCPUs (AMD EPYC).", "CCSD(T) in a triple-zeta basis, and MP2 in that and a quadruple-zeta one, in PySCF, 2 runs (4 atoms): 5 to 42 s each on 4 vCPUs (AMD EPYC)."]}